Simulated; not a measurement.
{"material": "amorphous As₄₀Te₄₈.₆S₁₁.₄", "family": "chalcogenide glasses", "design": {"Ge": 0, "As": 40, "Sb": 0, "Si": 0, "Ga": 0, "chalcogens": {"Te": 81, "S": 19}}, "nominal_atomic_percent": {"As": 40, "Te": 48.6, "S": 11.4}, "method": "One small cell of this glass, which a learned potential quenched from the melt. r²SCAN-D3 in the DFT code relaxed the atoms without spin, in a cell whose volume the potential had set, and HSE06 was run on the result. A gap lies between a cell's highest filled and lowest empty levels at Γ. The gap without tail states leaves about four orbitals per hundred atoms out of each band. The formation energy is from the elements' crystals, with no correction. The quench is many orders of magnitude faster than any real melt's, and the glass has no hydrogen or pores, so a deposited film may be denser or lighter. This composition may crystallise or unmix when it is really melted. In tests r²SCAN-D3 lowered the potential's resting cells by 20 to 75 meV/atom, so the potential's structures are approximate.", "check_against_measurements": "None of these values has been checked against measurements.", "atoms_in_the_cell": {"As": 32, "S": 9, "Te": 39}, "shows_crystalline_order": false, "formation_energy_ev_per_atom": 0.085, "r2scan_gap_ev": 0.691, "r2scan_gap_without_tail_states_ev": 1.126, "hse06_gap_ev": 1.029, "hse06_gap_without_tail_states_ev": 1.471, "relaxation": {"converged": true, "steps": 44, "energy_change_ev": -2.677, "largest_force_left_ev_per_angstrom": 0.051}, "structure_from_the_learned_potential": {"cubic_cell_side_angstrom": 13.597, "positions_angstrom": {"As": [[1.849, 6.846, 5.61], [9.473, 4.794, 12.769], [10.479, 1.191, 7.786], [2.133, 11.796, 8.351], [5.697, 8.507, 10.445], [2.637, 8.849, 4.253], [5.984, 9.658, 2.491], [9.674, 5.055, 4.208], [3.723, 0.14, 12.899], [1.698, 5.719, 3.364], [4.887, 13.349, 6.774], [8.575, 8.729, 8.364], [5.085, 8.319, 4.446], [7.113, 6.871, 9.241], [11.857, 10.571, 0.721], [2.964, 2.641, 4.52], [7.745, 11.068, 5.35], [2.54, 8.034, 12.151], [12.265, 5.354, 7.35], [10.824, 13.489, 2.089], [1.453, 9.808, 13.579], [11.891, 1.803, 12.778], [9.264, 1.136, 5.551], [5.154, 3.871, 8.016], [6.677, 2.549, 12.196], [10.502, 2.677, 4.044], [0.944, 1.801, 1.617], [9.589, 11.468, 1.283], [12.562, 13.39, 7.477], [4.221, 0.926, 8.901], [11.264, 11.589, 8.703], [0.798, 4.824, 11.61]], "S": [[3.709, 4.645, 3.683], [2.464, 7.643, 2.346], [0.527, 1.334, 13.03], [6.675, 11.611, 3.425], [3.802, 12.469, 9.766], [9.435, 12.923, 8.591], [1.579, 6.265, 13.177], [2.749, 12.747, 6.319], [8.934, 2.701, 12.038]], "Te": [[6.686, 0.91, 9.895], [6.811, 4.309, 1.305], [9.0, 8.75, 4.966], [5.374, 1.795, 5.185], [2.092, 3.347, 6.965], [10.497, 5.642, 10.42], [0.943, 11.435, 11.561], [1.301, 5.812, 9.202], [9.626, 5.342, 6.812], [8.841, 1.655, 2.192], [7.706, 3.036, 8.326], [5.526, 6.378, 7.209], [12.651, 9.81, 3.161], [7.062, 8.008, 12.698], [0.593, 12.953, 2.698], [2.88, 3.091, 11.414], [11.762, 4.172, 0.383], [10.686, 12.71, 4.629], [7.065, 4.835, 4.077], [7.137, 10.55, 9.621], [6.367, 0.232, 13.571], [4.804, 4.862, 10.501], [0.413, 0.775, 9.451], [12.106, 2.701, 10.234], [3.726, 11.203, 0.442], [13.077, 3.363, 5.801], [10.22, 8.422, 10.437], [12.223, 7.142, 2.409], [11.741, 11.938, 11.365], [5.192, 6.361, 0.294], [11.468, 8.098, 13.464], [5.531, 9.908, 6.481], [8.314, 8.352, 2.318], [8.902, 12.442, 12.547], [0.755, 8.441, 10.132], [3.191, 12.101, 3.125], [2.938, 9.23, 8.216], [3.586, 1.74, 1.36], [12.936, 7.488, 5.933]]}}, "structure_relaxed_by_dft": {"cubic_cell_side_angstrom": 13.597, "positions_angstrom": {"As": [[1.725, 6.879, 5.692], [9.089, 4.7, 12.223], [10.886, 1.365, 7.397], [2.207, 11.876, 8.288], [5.496, 8.131, 10.465], [2.667, 8.917, 4.591], [6.065, 9.537, 2.796], [10.047, 4.557, 3.607], [3.677, 0.158, 13.143], [1.581, 5.884, 3.405], [4.891, 0.024, 6.932], [8.567, 8.546, 8.751], [5.074, 8.257, 4.73], [7.171, 6.596, 9.398], [11.578, 10.089, 0.166], [2.783, 2.928, 5.038], [8.093, 11.29, 5.401], [2.556, 8.599, 12.494], [12.306, 5.387, 6.842], [10.418, 12.867, 1.75], [1.762, 10.271, 0.627], [11.867, 1.771, 13.098], [9.61, 1.057, 5.268], [4.973, 3.814, 8.079], [6.575, 2.241, 11.924], [10.811, 2.176, 3.434], [1.037, 1.931, 2.091], [9.259, 11.023, 0.539], [12.752, 13.189, 7.319], [4.212, 1.006, 9.133], [10.939, 11.605, 7.946], [0.593, 5.573, 11.711]], "S": [[3.568, 4.741, 3.897], [2.549, 7.818, 2.574], [0.484, 2.015, 13.498], [6.8, 11.542, 3.573], [3.913, 12.405, 9.695], [9.546, 13.368, 8.33], [1.305, 6.912, 13.381], [2.724, 13.138, 6.451], [8.815, 2.477, 11.925]], "Te": [[6.852, 0.806, 9.661], [6.809, 4.082, 1.027], [8.758, 8.73, 5.376], [5.302, 1.974, 5.283], [2.385, 3.733, 7.515], [10.306, 5.057, 9.765], [0.854, 12.06, 12.581], [1.17, 6.904, 9.578], [9.747, 5.146, 6.221], [8.697, 1.185, 2.048], [8.035, 2.663, 8.052], [5.867, 6.111, 7.15], [12.563, 9.832, 2.628], [6.572, 8.02, 12.847], [0.789, 12.945, 2.925], [2.395, 3.61, 11.363], [11.116, 4.286, 0.23], [10.515, 12.209, 4.461], [7.413, 4.404, 3.706], [7.241, 10.158, 10.358], [6.426, 13.507, 13.174], [4.691, 4.829, 10.557], [0.263, 0.327, 9.569], [12.319, 2.454, 10.553], [4.173, 11.445, 0.832], [13.183, 3.754, 5.03], [10.782, 7.797, 10.043], [11.758, 7.182, 2.72], [11.398, 10.989, 10.522], [5.083, 6.196, 0.72], [11.057, 7.525, 13.505], [5.655, 9.762, 6.777], [8.418, 8.397, 2.644], [9.724, 12.678, 12.059], [0.843, 9.573, 10.75], [3.394, 12.315, 3.431], [3.176, 9.411, 7.932], [3.575, 1.947, 1.478], [12.851, 7.832, 5.848]]}}, "run_times": ["a learned potential's quench at 0.5 K/ps in LAMMPS, 4 melts to a run, 4 runs (399 to 401 atoms): 6,819 to 6,935 s each on 4 vCPUs (AMD EPYC).", "a learned potential's quench of 6 small cells in LAMMPS (80 atoms): 218 s on 4 vCPUs (AMD EPYC).", "r²SCAN-D3 relaxation, 6 runs (79 to 80 atoms): 253 to 801 s each on 16 vCPUs (Intel Xeon).", "r²SCAN-D3 single point, 6 runs (79 to 80 atoms): 22 to 59 s each on 16 vCPUs (Intel Xeon).", "HSE06 single point, 6 runs (79 to 80 atoms): 197 to 455 s each on 16 vCPUs (AMD EPYC, Intel Xeon)."]}